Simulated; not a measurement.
{"subject": "a clean grain boundary", "material": "NiSi (MnP type)", "boundary": "(122) twin boundary", "method": "Plane-wave PAW DFT in our DFT code, at 0 K, without vibrations or spin–orbit coupling. The cell is a periodic bicrystal of 144 atoms, with two equivalent boundaries about 13 Å apart. r²SCAN relaxed its atoms (to 0.01 eV/Å, from a shaken start in place of the program's test for saddles) and its third vector, with the other two held at r²SCAN's bulk lattice. The boundary's energy is the bicrystal's excess over the perfect crystal, on the same k-points in the plane. The work of separation is the energy to part one boundary into two faces in the same repeat, so it has no plastic work and no larger reconstruction. The faces are as the cut leaves them, and may keep part of the boundary. r²SCAN relaxed the faces on a coarser mesh, and their energy is on the bicrystal's. The values in PBEsol and RPBE are single points on r²SCAN's structures, scaled evenly to each method's own bulk volume. The bicrystal's mesh has 48 k-points, a Gaussian smearing of 0.15 eV is extrapolated to none, and the smooth cutoff's middle is 480 eV in r²SCAN, 450 eV in PBEsol and 450 eV in RPBE. The search for lower electronic states was on for these energies.", "search": "Potentials only proposed the structures. 5,640 trials, many with annealing, varied the grains' slide and the boundary's number of atoms, in one coincidence cell alone, at the crystal's own composition. Most ran on the learned potential NEP89, and the learned potential PET-MAD ranked the best. The first two searches, which were independent, ended on the same energy. r²SCAN relaxed 3 candidates, and this is the lowest that ended soundly, or the simplest within 0.003 J/m² plus 0.7% of it. The cut is the weakest that the potential found among 131 flat and wavy ones.", "lab_check": "Our energies of conducting compounds' boundaries have no lab check, as we found no usable measurement.", "our_tests": "These are of samples from all our crystals. Of 62 boundaries searched again, about three times as long and from other seeds, 4 fell by 3 to 5% in energy and no other by over 1%. In 30, grains 1.7 times as thick changed the energy by 1.3% on average (at most 6.5%), and the excess volume by 0.03 Å (10% of its mean). Relaxing 13 again, with no symmetry and the program's own tolerances and test for saddles, left 12 within 0.5%, while one grain of the other transformed. On six, VASP's r²SCAN was within 3% of our DFT code's in the work of separation, and in the energy within 4%, or 0.003 J/m² for a twin of 0.02.", "doubts": ["Its work of separation is an upper bound, as a larger repeat or a further search may find a weaker cut.", "Some of these results are doubtful; see the notes after them."], "geometry": {"relation": "The upper grain is the lower one turned by 180° about the boundary's normal.", "disorientation_deg": 69, "lower_grain's_directions": {"x": "[01-1]"}, "r²SCAN_lattice_constants_A": [5.111, 3.345, 5.569], "space_group": "Pnma", "in_series": ["twins by 180° about the boundary's normal"]}, "boundary_energy_J_m2": {"r²SCAN": 1.007, "PBEsol": 0.986, "RPBE": 0.869}, "r²SCAN_form": {"about": "A bond joins unlike atoms within 2.94 Å, so any between like atoms go uncounted. An atom is disturbed if its nearest shells, of twelve or more atoms, lie, as a root mean square, over a tenth of the shortest bond from their places in either grain. A hole's radius is the distance from its middle to the nearest nucleus. Counts are for one boundary.", "excess_volume_A3_per_A2": 0.11, "repeat_in_coincidence_cells": 1, "repeat's_area_A2": 69.0, "the_boundary's_plane_is": "no mirror or glide plane", "disturbed_atoms_per_nm2": 40.6, "net_bonds_missing_per_nm2": 4.3, "bonds_cut_in_separation_per_nm2": 27.5, "shortest_distances_A": {"bicrystal": {"Ni–Ni": 2.38, "Ni–Si": 2.2, "Si–Si": 2.53}, "bulk": {"Ni–Ni": 2.64, "Ni–Si": 2.26, "Si–Si": 2.65}}, "roomiest_hole's_radius_A": {"bicrystal": 2.18, "bulk": 1.93}}, "r²SCAN_sites": {"about": "The 12 most disturbed of the boundary's unlike sites, and then the bulk's.", "columns": ["element", "height_over_the_boundary_A", "in_each_repeat", "bonds", "shortest_bond_A", "mean_bond_A", "voronoi_volume_A3", "bader_charge_e"], "rows": [["Ni", 0.1, 1, 4, 2.2, 2.23, 13.0, -0.47], ["Si", 0.1, 1, 5, 2.25, 2.3, 12.3, 0.41], ["Ni", 0.09, 1, 6, 2.3, 2.36, 12.4, -0.52], ["Si", 0.1, 1, 5, 2.24, 2.3, 12.1, 0.36], ["Ni", 0.09, 1, 6, 2.29, 2.33, 11.9, -0.52], ["Si", 0.12, 1, 7, 2.29, 2.36, 11.5, 0.43], ["Ni", -1.14, 1, 5, 2.24, 2.35, 11.8, -0.4], ["Si", 0.09, 1, 7, 2.31, 2.43, 13.2, 0.4], ["Ni", 0.5, 1, 7, 2.31, 2.47, 12.3, -0.34], ["Ni", 1.23, 1, 5, 2.25, 2.34, 11.5, -0.38], ["Si", -1.17, 1, 6, 2.27, 2.41, 12.8, 0.51], ["Ni", -1.2, 1, 6, 2.3, 2.33, 11.3, -0.54], ["Ni", "bulk", null, 6, 2.26, 2.34, 11.5, -0.53], ["Si", "bulk", null, 6, 2.26, 2.34, 12.3, 0.53]]}, "r²SCAN_other_forms": [{"repeat_in_coincidence_cells": 1, "boundary_energy_J_m2": 1.027, "excess_volume_A3_per_A2": 0.11}, {"repeat_in_coincidence_cells": 1, "boundary_energy_J_m2": 1.034, "excess_volume_A3_per_A2": 0.1}], "r²SCAN_structure": {"about": "The relaxed bicrystal, in Cartesian Å. One boundary lies at z = 12.53, and the other at about 0.", "cell": [[6.496, 0.0, 0.0], [1.722, 10.617, 0.0], [0.0, 0.0, 25.061]], "atoms": ["Ni 1.80 0.78 0.09", "Ni 4.55 1.00 0.09", "Si 1.65 7.31 0.09", "Si 3.47 4.68 0.10", "Ni 1.54 3.56 0.10", "Si 6.10 4.80 0.10", "Si 4.68 8.04 0.12", "Ni 6.75 9.10 0.50", "Ni 2.88 9.10 1.23", "Si 6.37 0.33 1.37", "Ni 3.46 6.58 1.39", "Si 4.86 2.94 1.45", "Ni 6.16 6.70 1.47", "Si 4.90 10.23 1.52", "Si 1.52 2.24 1.85", "Ni 6.74 4.13 2.16", "Ni 2.91 4.14 2.28", "Si 1.57 6.02 2.62", "Ni 3.54 1.60 2.76", "Si 6.53 8.66 2.83", "Si 4.84 5.32 2.85", "Ni 6.14 1.78 3.15", "Si 3.23 8.00 3.19", "Ni 1.92 9.84 3.49", "Ni 4.64 9.83 3.77", "Si 1.62 1.05 4.10", "Ni 5.20 7.31 4.14", "Si 4.83 0.35 4.29", "Si 6.44 3.81 4.36", "Si 3.23 3.12 4.46", "Ni 1.34 7.47 4.46", "Ni 1.91 4.93 4.77", "Ni 4.58 4.95 5.15", "Si 3.28 6.76 5.46", "Ni 5.15 2.39 5.54", "Si 6.53 6.08 5.68", "Si 1.69 9.48 5.73", "Ni 1.35 2.55 5.82", "Si 4.96 8.77 5.90", "Ni 3.66 10.60 6.18", "Ni 4.57 0.02 6.55", "Si 3.27 1.84 6.87", "Ni 6.88 8.09 6.93", "Si 6.54 1.14 7.02", "Si 1.70 4.57 7.05", "Ni 3.09 8.25 7.21", "Si 4.94 3.89 7.25", "Ni 3.64 5.69 7.58", "Ni 6.32 5.71 7.96", "Ni 6.88 3.17 8.24", "Si 5.00 7.51 8.30", "Si 1.78 6.83 8.38", "Si 3.42 10.28 8.45", "Ni 3.02 3.34 8.58", "Si 6.61 9.60 8.66", "Ni 3.60 0.81 9.02", "Ni 6.33 0.80 9.27", "Si 5.01 2.66 9.50", "Ni 2.10 8.85 9.59", "Si 3.38 5.31 9.88", "Si 1.69 2.00 9.90", "Ni 4.69 9.03 10.01", "Si 6.65 4.59 10.12", "Ni 5.32 6.48 10.45", "Ni 1.49 6.49 10.58", "Si 6.72 8.39 10.87", "Ni 2.03 3.91 11.26", "Si 3.15 0.43 11.28", "Si 3.37 7.67 11.30", "Ni 4.75 4.02 11.33", "Si 1.84 10.36 11.36", "Ni 5.16 1.48 11.39", "Ni 6.42 9.84 12.62", "Ni 3.67 9.62 12.62", "Si 6.57 3.31 12.62", "Si 4.74 5.93 12.63", "Ni 6.68 7.05 12.63", "Si 2.11 5.81 12.63", "Si 3.53 2.58 12.65", "Ni 1.47 1.52 13.03", "Ni 5.34 1.52 13.77", "Si 1.85 10.29 13.90", "Ni 4.76 4.04 13.92", "Si 3.36 7.68 13.98", "Ni 2.05 3.92 14.01", "Si 3.32 0.38 14.05", "Si 6.69 8.38 14.38", "Ni 1.48 6.48 14.69", "Ni 5.30 6.48 14.81", "Si 6.65 4.60 15.15", "Ni 4.68 9.01 15.29", "Si 1.69 1.96 15.36", "Si 3.38 5.29 15.38", "Ni 2.07 8.84 15.68", "Si 4.99 2.62 15.72", "Ni 6.30 0.78 16.02", "Ni 3.58 0.78 16.31", "Si 6.60 9.57 16.63", "Ni 3.02 3.31 16.67", "Si 3.38 10.27 16.82", "Si 1.78 6.81 16.89", "Si 4.99 7.49 16.99", "Ni 6.88 3.15 16.99", "Ni 6.31 5.69 17.30", "Ni 3.64 5.66 17.68", "Si 4.93 3.85 18.00", "Ni 3.07 8.23 18.07", "Si 1.69 4.54 18.21", "Si 6.53 1.14 18.26", "Ni 6.87 8.06 18.35", "Si 3.26 1.84 18.43", "Ni 4.55 0.01 18.71", "Ni 3.65 10.59 19.08", "Si 4.95 8.78 19.40", "Ni 1.34 2.53 19.46", "Si 1.67 9.48 19.55", "Si 6.52 6.04 19.58", "Ni 5.13 2.37 19.74", "Si 3.28 6.73 19.78", "Ni 4.57 4.93 20.11", "Ni 1.90 4.91 20.49", "Ni 1.34 7.45 20.77", "Si 3.22 3.11 20.83", "Si 6.44 3.79 20.91", "Si 4.80 0.34 20.98", "Ni 5.20 7.28 21.11", "Si 1.61 1.02 21.19", "Ni 4.62 9.80 21.55", "Ni 1.89 9.82 21.80", "Si 3.21 7.95 22.03", "Ni 6.12 1.77 22.12", "Si 4.84 5.31 22.42", "Si 6.53 8.61 22.43", "Ni 3.53 1.58 22.54", "Si 1.56 6.02 22.65", "Ni 2.90 4.14 22.99", "Ni 6.73 4.13 23.11", "Si 1.50 2.23 23.40", "Ni 6.18 6.71 23.79", "Si 5.07 10.18 23.81", "Si 4.85 2.95 23.83", "Ni 3.47 6.59 23.86", "Si 6.37 0.26 23.89", "Ni 3.06 9.14 23.92"]}, "notes_on_the_results": {"doubts": ["With all its atoms free, the cleaved cell's thin grains or its second boundary changed, and r²SCAN's work of separation was 2.87 J/m². So the half of it around that boundary was held, which can leave the work a few per cent high.", "On the final mesh the cleaved cell has a force of 0.4 eV/Å left, counting its held atoms."]}, "run_times": ["search for the boundary's low forms, on the learned potential NEP89 (in LAMMPS) and the learned potential PET-MAD, 4 runs: 1,481 to 2,014 s each on 16 vCPUs (AMD EPYC).", "r²SCAN relaxation of the bulk, in our DFT code (8 atoms): 140 s on 16 vCPUs (AMD EPYC).", "r²SCAN relaxation of one form of the boundary, with single points of it and of the perfect crystal, in our DFT code, 3 runs (144 atoms): 249 to 401 s each on 32 vCPUs (AMD EPYC, Intel Xeon).", "r²SCAN single points of the bicrystal and the perfect crystal, in our DFT code, 3 runs (144 atoms): 567 to 850 s each on 32 vCPUs (AMD EPYC, Intel Xeon).", "search for the weakest cut, on the learned potential PET-MAD, 2 runs (144 atoms): 218 to 547 s each on 16 vCPUs (AMD EPYC).", "r²SCAN relaxation and single point of the cleaved cell, in our DFT code, 2 runs (144 atoms): 760 to 783 s each on 32 vCPUs (AMD EPYC).", "PBEsol relaxation of the bulk, in our DFT code (8 atoms): 64 s on 16 vCPUs (AMD EPYC).", "PBEsol single points of the bicrystal and the perfect crystal, in our DFT code (144 atoms): 725 s on 32 vCPUs (Intel Xeon).", "PBEsol single point of the cleaved cell, in our DFT code (144 atoms): 343 s on 32 vCPUs (AMD EPYC).", "RPBE relaxation of the bulk, in our DFT code (8 atoms): 64 s on 16 vCPUs (AMD EPYC).", "RPBE single points of the bicrystal and the perfect crystal, in our DFT code (144 atoms): 486 s on 32 vCPUs (AMD EPYC).", "RPBE single point of the cleaved cell, in our DFT code (144 atoms): 316 s on 32 vCPUs (AMD EPYC)."]}